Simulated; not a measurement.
{"material": "P6₃/mmc SrAgP(10-10) on Fm-3m MgSe(100)", "family": "junctions of semiconductors and insulators", "design": {"substrate": "MgSe", "film": "SrAgP", "fit": 1}, "method": "One abrupt interface between two stoichiometric slabs in vacuum, at 0 K, with the film strained to the substrate. Indices are on the axes of each space group's standard setting. Each crystal was relaxed beforehand in r²SCAN+rVV10 in VASP. The learned potential PET-MAD ranked its faces and endings, and with D3 chose the arrangement, and but for magnetic metals and some other magnets set the film's thinning and inner displacements and each slab's far face, which DFT holds as they are. r²SCAN+rVV10 in our DFT code (PAW, 480 eV, dipole correction) relaxed up to 6 Å on each side of the interface, and the same atoms of each slab alone, for up to three pairs of endings. The values are those of the pair with the highest work of separation less the cost of its two cuts, which is the potential's less what the bare slabs gain in DFT. Band edges are those of the unstrained bulk crystals in HSE06, plus any spin–orbit shift from r²SCAN in VASP, lined up by the atoms' potentials in each slab's middle, and followed to the interface along any field there.", "check_against_measurements": {"summary": "The valence offsets were compared with published measurements on 103 pairs, whatever face was measured, and the conduction offsets on 40, many of them derived from measured gaps. They were 0.91 and 0.93 eV off (root mean square). Half of the valence offsets were within 0.38 eV, but 19 missed by over 1 eV, and the worst by 3.9 eV. Sorted afterwards, those with a face that is said to be made neutral by a partly filled plane, or with a warning of a field, did no better than predicting no change, and those with a gap of over 6 eV were about 1.2 eV off. The work and the dipole are unchecked. About a fifth of the library was added after this comparison: most of its magnets, ordered alloys and semimetals, every crystal of over 24 atoms, and those with Pr, Nd or a noble gas.", "properties": {"valence offset": {"bar": "missed, with a mean error in a change of 0.92 eV, against a bar of 0.35 and 1.76 for predicting no change", "least_change_taken_as_resolved": "0.95 eV"}, "conduction offset": {"bar": "missed, with a mean error in a change of 0.70 eV, against a bar of 0.35 and 1.42 for predicting no change", "least_change_taken_as_resolved": "0.95 eV"}}}, "known_limit": "Our DFT code often warns that a k-mesh, which is shifted off Γ, lacks the crystal's symmetry. For 107 bulk crystals with that warning, the HSE06 gaps were within 0.1 eV of VASP's. Its effect on the slabs is untested.", "warnings": ["Nothing tests how far the two crystals would react in time, or whether this interface could be grown. Other faces, endings or oxygen contents can give very different values."], "substrate": {"formula": "MgSe", "space_group": "Fm-3m", "lattice_lengths_A": [5.451, 5.451, 5.451], "face": "(100)", "cells_in_the_ending": 1, "outer_planes_before_relaxing": "MgSe, MgSe at 2.7 Å", "on_the_relaxed_bare_face": "each element's outermost atom lies at a depth of 0.0 Å for Se and 0.2 Å for Mg", "hse06_gap_eV": 2.54, "r2scan_rvv10_gap_without_spin_orbit_coupling_eV": 2.47, "spin_orbit_coupling_included": true, "bare_ionisation_energy_eV": 5.5, "bare_electron_affinity_eV": 2.96}, "film": {"formula": "SrAgP", "space_group": "P6_3/mmc", "lattice_lengths_A": [4.394, 4.394, 8.251], "face": "(10-10)", "cells_in_the_ending": 1, "outer_planes_before_relaxing": "Ag, P at 1.3 Å, Sr₂ at 2.5 Å", "on_the_relaxed_bare_face": "each element's outermost atom lies at a depth of 0.0 Å for Ag, 1.0 Å for P and 2.3 Å for Sr", "note": "The lattice lengths are the unstrained crystal's, and the bare levels the strained film's.", "hse06_gap_eV": 0.94, "r2scan_rvv10_gap_without_spin_orbit_coupling_eV": 0.6, "spin_orbit_coupling_included": true, "bare_ionisation_energy_eV": 3.68, "bare_electron_affinity_eV": 2.74}, "fit": "2 cells of SrAgP(10-10) on 5 of MgSe(100), with [1-210] along [01-3], in 74.3 Å² and 142 atoms; the film is strained by +4.5% and −1.9% in the plane and −0.3% along its normal", "values": {"valence_offset_eV": 1.91, "conduction_offset_eV": 0.31, "work_of_separation_J_per_m2": 0.47, "shortest_distance_across_A": 2.6, "interface_dipole_eV": 0.09, "alignment": "staggered (type II), with the lower conduction edge in MgSe and the higher valence edge in SrAgP"}, "standard_errors": {}, "definitions": {"valence_offset_eV": "The film's valence edge less the substrate's.", "conduction_offset_eV": "The film's conduction edge less the substrate's.", "work_of_separation_J_per_m2": "The energy to part the interface into two relaxed slabs, with the film still strained.", "shortest_distance_across_A": "The shortest distance between an atom of the substrate and one of the film.", "interface_dipole_eV": "How far joining raises the film's levels against the substrate's, from where a common vacuum level puts them."}, "search": ["the learned potential PET-MAD, with D3's dispersion, relaxed 32 placings, and has a work of separation of 0.58 J/m² for this one", "MgSe ends, before relaxing and in one cell of its face, in MgSe, MgSe at 2.7 Å", "SrAgP ends, before relaxing and in one cell of its face, in Ag, P at 1.3 Å, Sr₂ at 2.5 Å"], "other_endings": [], "bonding": "shortest distance across 2.60 Å (Ag–Se, the film's atom first); contacts within 1.17 times their covalent radii and 0.7 Å of both atoms' shortest: Ag–Se 4.0 per nm² at 2.60–2.93 Å, Ag–Mg 2.7 per nm² at 2.82–2.89 Å", "structure": {"cell_A": [[3.854, 7.709, 0.0], [-7.709, 3.854, 0.0], [0.0, 0.0, 56.0]], "symbols": "Mg Se Mg Se Mg Se Mg Se Mg Se Mg Se Mg Se Mg Se Mg Se Mg Se Mg Se Mg Se Mg Se Mg Se Mg Se Mg Se Mg Se Mg Se Mg Se Mg Se Mg Se Mg Se Mg Se Mg Se Mg Se Mg Se Mg Se Mg Se Mg Se Mg Se Mg Se Mg Se Mg Se Mg Se Mg Se Ag P Sr Sr Ag P Ag P Sr Sr Ag P Ag P Sr Sr Ag P Ag P Sr Sr Ag P Ag P Sr Sr Ag P Ag P Sr Sr P Ag Ag P Sr Sr Ag P Ag P Sr Sr Ag P Ag P Sr Sr Ag P Ag P Sr Sr Ag P Ag P Sr Sr Ag P Ag P Sr Sr P Ag", "substrate_atoms": 70, "positions_from_the_learned_potential_A": [[-3.85, 7.71, 7.13], [-1.92, 5.77, 6.92], [-1.93, 5.78, 9.66], [-3.86, 7.71, 9.76], [-3.85, 7.71, 12.45], [-1.93, 5.78, 12.45], [-1.93, 5.78, 15.18], [-3.85, 7.71, 15.18], [-3.85, 7.71, 17.9], [-1.93, 5.78, 17.9], [-1.91, 5.79, 20.63], [-3.86, 7.72, 20.63], [-3.92, 3.88, 23.21], [-1.99, 5.8, 23.43], [-3.85, 11.56, 7.13], [-1.92, 9.63, 6.92], [-1.93, 9.64, 9.66], [3.85, 7.71, 9.76], [-3.85, 11.56, 12.45], [-1.93, 9.64, 12.45], [-1.93, 9.64, 15.18], [-3.85, 11.56, 15.18], [-3.85, 11.56, 17.9], [-1.93, 9.64, 17.9], [-1.91, 9.63, 20.66], [-3.84, 11.54, 20.62], [-3.87, 7.72, 23.21], [-1.92, 9.65, 23.6], [0.01, 3.85, 7.13], [-5.78, 5.77, 6.92], [-5.78, 5.78, 9.66], [-0.0, 3.85, 9.76], [0.0, 3.85, 12.45], [-5.78, 5.78, 12.45], [-5.78, 5.78, 15.18], [0.0, 3.85, 15.18], [0.0, 3.85, 17.9], [-5.78, 5.78, 17.9], [-5.8, 5.8, 20.65], [0.01, 3.87, 20.65], [-7.66, 3.85, 23.21], [-5.8, 5.78, 23.63], [0.01, 7.71, 7.13], [1.93, 5.77, 6.92], [1.93, 5.78, 9.66], [-0.0, 7.71, 9.76], [0.0, 7.71, 12.45], [1.93, 5.78, 12.45], [1.93, 5.78, 15.18], [0.0, 7.71, 15.18], [0.0, 7.71, 17.9], [1.93, 5.78, 17.9], [1.91, 5.79, 20.64], [-0.01, 7.71, 20.65], [0.01, 3.81, 23.32], [1.97, 5.78, 23.49], [-3.85, 3.85, 7.13], [-1.92, 1.92, 6.92], [-1.93, 1.93, 9.66], [-3.86, 3.85, 9.76], [-3.85, 3.85, 12.45], [-1.93, 1.93, 12.45], [-1.93, 1.93, 15.18], [-3.85, 3.85, 15.18], [-3.85, 3.85, 17.9], [-1.93, 1.93, 17.9], [-1.93, 1.94, 20.52], [-3.88, 3.88, 20.62], [0.0, 7.8, 23.33], [-1.91, 1.93, 23.15], [-4.92, 5.89, 49.08], [-3.94, 7.81, 48.07], [-2.98, 4.92, 46.78], [0.86, 2.99, 46.78], [-5.89, 3.95, 45.57], [-2.03, 2.02, 45.73], [-1.06, 3.95, 44.34], [-4.92, 5.88, 44.31], [-3.96, 2.99, 43.07], [-0.1, 1.06, 43.07], [-4.92, 5.88, 41.8], [-1.06, 3.95, 41.82], [-0.1, 5.88, 40.54], [-3.95, 7.8, 40.53], [-2.99, 4.92, 39.27], [0.86, 2.99, 39.27], [-5.88, 3.95, 38.01], [-2.03, 2.02, 38.02], [-1.06, 3.95, 36.74], [-4.92, 5.88, 36.73], [-3.96, 2.99, 35.48], [-0.1, 1.06, 35.48], [-4.92, 5.88, 34.21], [-1.06, 3.95, 34.23], [-0.1, 5.88, 32.95], [-3.95, 7.8, 32.94], [-2.99, 4.92, 31.68], [0.86, 2.99, 31.68], [-5.88, 3.95, 30.4], [-2.03, 2.02, 30.46], [-1.05, 3.96, 29.24], [-4.9, 5.87, 29.04], [-1.99, 6.83, 27.86], [1.81, 4.92, 27.83], [-0.99, 3.94, 26.79], [-0.1, 5.87, 25.48], [-2.99, 9.74, 49.08], [-5.87, 3.95, 48.07], [-1.06, 8.77, 46.78], [2.79, 6.84, 46.78], [-3.96, 7.81, 45.57], [-0.1, 5.88, 45.73], [0.86, 7.81, 44.34], [-2.99, 9.73, 44.31], [-2.03, 6.84, 43.07], [1.83, 4.91, 43.07], [-2.99, 9.73, 41.8], [0.86, 7.81, 41.82], [-2.03, 2.02, 40.54], [-5.88, 3.95, 40.53], [-1.06, 8.77, 39.27], [2.79, 6.84, 39.27], [-3.96, 7.81, 38.01], [-0.1, 5.88, 38.02], [0.86, 7.8, 36.74], [-2.99, 9.73, 36.73], [-2.03, 6.84, 35.48], [1.83, 4.91, 35.48], [-2.99, 9.73, 34.21], [0.86, 7.81, 34.23], [-2.03, 2.02, 32.95], [-5.88, 3.95, 32.94], [-1.06, 8.77, 31.68], [2.79, 6.84, 31.68], [-3.95, 7.8, 30.37], [-0.1, 5.88, 30.48], [0.85, 7.79, 29.23], [-3.0, 9.74, 29.04], [-3.96, 2.96, 27.95], [-0.08, 1.08, 27.93], [0.8, 7.8, 26.77], [-2.03, 2.03, 25.71]], "relaxed_positions_A": [[-3.85, 7.71, 7.13], [-1.92, 5.77, 6.92], [-1.93, 5.78, 9.66], [-3.86, 7.71, 9.76], [-3.85, 7.71, 12.45], [-1.93, 5.78, 12.45], [-1.93, 5.78, 15.18], [-3.85, 7.71, 15.18], [-3.85, 7.71, 17.9], [-1.93, 5.78, 17.9], [-1.9, 5.8, 20.68], [-3.86, 7.72, 20.6], [-3.87, 3.88, 23.21], [-2.01, 5.82, 23.42], [-3.85, 11.56, 7.13], [-1.92, 9.63, 6.92], [-1.93, 9.64, 9.66], [3.85, 7.71, 9.76], [-3.85, 11.56, 12.45], [-1.93, 9.64, 12.45], [-1.93, 9.64, 15.18], [-3.85, 11.56, 15.18], [-3.85, 11.56, 17.9], [-1.93, 9.64, 17.9], [-1.9, 9.63, 20.71], [-3.84, 11.54, 20.59], [-3.86, 7.72, 23.2], [-1.92, 9.68, 23.53], [0.01, 3.85, 7.13], [-5.78, 5.77, 6.92], [-5.78, 5.78, 9.66], [-0.0, 3.85, 9.76], [0.0, 3.85, 12.45], [-5.78, 5.78, 12.45], [-5.78, 5.78, 15.18], [0.0, 3.85, 15.18], [0.0, 3.85, 17.9], [-5.78, 5.78, 17.9], [-5.8, 5.8, 20.71], [0.01, 3.87, 20.66], [-7.69, 3.84, 23.2], [-5.79, 5.76, 23.53], [0.01, 7.71, 7.13], [1.93, 5.77, 6.92], [1.93, 5.78, 9.66], [-0.0, 7.71, 9.76], [0.0, 7.71, 12.45], [1.93, 5.78, 12.45], [1.93, 5.78, 15.18], [0.0, 7.71, 15.18], [0.0, 7.71, 17.9], [1.93, 5.78, 17.9], [1.9, 5.78, 20.69], [-0.0, 7.71, 20.67], [-0.02, 3.79, 23.47], [2.0, 5.75, 23.47], [-3.85, 3.85, 7.13], [-1.92, 1.92, 6.92], [-1.93, 1.93, 9.66], [-3.86, 3.85, 9.76], [-3.85, 3.85, 12.45], [-1.93, 1.93, 12.45], [-1.93, 1.93, 15.18], [-3.85, 3.85, 15.18], [-3.85, 3.85, 17.9], [-1.93, 1.93, 17.9], [-1.93, 1.93, 20.53], [-3.87, 3.88, 20.6], [0.04, 7.83, 23.51], [-1.91, 1.94, 23.14], [-4.92, 5.87, 49.1], [-3.94, 7.79, 48.09], [-2.98, 4.9, 46.8], [0.86, 2.97, 46.8], [-5.89, 3.93, 45.59], [-2.02, 2.01, 45.75], [-1.06, 3.93, 44.36], [-4.92, 5.86, 44.33], [-3.95, 2.97, 43.08], [-0.1, 1.04, 43.09], [-4.92, 5.86, 41.82], [-1.06, 3.93, 41.83], [-0.1, 5.86, 40.56], [-3.95, 7.79, 40.54], [-2.99, 4.9, 39.29], [0.86, 2.97, 39.29], [-5.88, 3.93, 38.02], [-2.03, 2.01, 38.04], [-1.06, 3.93, 36.76], [-4.92, 5.86, 36.75], [-3.95, 2.97, 35.49], [-0.1, 1.04, 35.49], [-4.92, 5.86, 34.23], [-1.06, 3.93, 34.24], [-0.1, 5.86, 32.97], [-3.95, 7.79, 32.95], [-2.99, 4.9, 31.7], [0.86, 2.97, 31.7], [-5.88, 3.93, 30.44], [-2.03, 2.0, 30.45], [-1.04, 3.93, 29.22], [-4.9, 5.85, 29.05], [-2.03, 6.8, 27.93], [1.83, 4.92, 27.93], [-0.93, 3.88, 26.74], [-0.11, 5.84, 25.51], [-2.99, 9.72, 49.1], [-5.87, 3.94, 48.09], [-1.06, 8.75, 46.8], [2.79, 6.82, 46.8], [-3.96, 7.79, 45.59], [-0.1, 5.86, 45.75], [0.87, 7.79, 44.36], [-2.99, 9.71, 44.33], [-2.03, 6.82, 43.08], [1.83, 4.89, 43.09], [-2.99, 9.72, 41.82], [0.86, 7.79, 41.83], [-2.03, 2.0, 40.56], [-5.88, 3.93, 40.54], [-1.06, 8.75, 39.29], [2.79, 6.82, 39.29], [-3.96, 7.79, 38.02], [-0.1, 5.86, 38.04], [0.86, 7.79, 36.76], [-2.99, 9.71, 36.75], [-2.03, 6.82, 35.49], [1.83, 4.89, 35.49], [-2.99, 9.72, 34.23], [0.86, 7.79, 34.24], [-2.03, 2.0, 32.97], [-5.88, 3.93, 32.95], [-1.06, 8.75, 31.7], [2.79, 6.82, 31.7], [-3.95, 7.79, 30.42], [-0.1, 5.86, 30.47], [0.84, 7.78, 29.21], [-3.01, 9.72, 29.05], [-3.98, 2.96, 27.99], [-0.07, 1.05, 27.99], [0.73, 7.8, 26.72], [-2.04, 2.0, 25.74]], "largest_force_eV_per_A": 0.025}, "run_times": ["structure search with the learned potential PET-MAD and D3 (142 atoms): 179 s on 16 vCPUs (AMD EPYC).", "r²SCAN+rVV10 potentials and edges of a bulk crystal in our DFT code, 2 runs (2 to 6 atoms): 4 to 5 s each on 16 vCPUs (AMD EPYC).", "HSE06 band edges of a bulk crystal in our DFT code, 2 runs (2 to 6 atoms): 6 to 20 s each on 16 vCPUs (AMD EPYC, Intel Xeon).", "r²SCAN+rVV10 relaxation of a slab in our DFT code, 3 runs (70 to 142 atoms): 93 to 486 s each on 16 vCPUs (AMD EPYC, Intel Xeon).", "r²SCAN+rVV10 single point of a slab in our DFT code, 3 runs (70 to 142 atoms): 95 to 479 s each on 16 vCPUs (AMD EPYC, Intel Xeon)."]}